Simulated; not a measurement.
{"material": "Pa-3 PtP₂(110) on F-43m ScPdSb(110)", "family": "junctions of semiconductors and insulators", "design": {"substrate": "ScPdSb", "film": "PtP2", "fit": 1}, "method": "One abrupt interface between two stoichiometric slabs in vacuum, at 0 K, with the film strained to the substrate. Indices are on the axes of each space group's standard setting. Each crystal was relaxed beforehand in r²SCAN+rVV10 in VASP. The learned potential PET-MAD ranked its faces and endings, and with D3 chose the arrangement, and but for magnetic metals and some other magnets set the film's thinning and inner displacements and each slab's far face, which DFT holds as they are. r²SCAN+rVV10 in our DFT code (PAW, 480 eV, dipole correction) relaxed up to 6 Å on each side of the interface, and the same atoms of each slab alone, for up to three pairs of endings. The values are those of the pair with the highest work of separation less the cost of its two cuts, which is the potential's less what the bare slabs gain in DFT. Band edges are those of the unstrained bulk crystals in HSE06, plus any spin–orbit shift from r²SCAN in VASP, lined up by the atoms' potentials in each slab's middle, and followed to the interface along any field there.", "check_against_measurements": {"summary": "The valence offsets were compared with published measurements on 103 pairs, whatever face was measured, and the conduction offsets on 40, many of them derived from measured gaps. They were 0.91 and 0.93 eV off (root mean square). Half of the valence offsets were within 0.38 eV, but 19 missed by over 1 eV, and the worst by 3.9 eV. Sorted afterwards, those with a face that is said to be made neutral by a partly filled plane, or with a warning of a field, did no better than predicting no change, and those with a gap of over 6 eV were about 1.2 eV off. The work and the dipole are unchecked. About a fifth of the library was added after this comparison: most of its magnets, ordered alloys and semimetals, every crystal of over 24 atoms, and those with Pr, Nd or a noble gas.", "properties": {"valence offset": {"bar": "missed, with a mean error in a change of 0.92 eV, against a bar of 0.35 and 1.76 for predicting no change", "least_change_taken_as_resolved": "0.95 eV"}, "conduction offset": {"bar": "missed, with a mean error in a change of 0.70 eV, against a bar of 0.35 and 1.42 for predicting no change", "least_change_taken_as_resolved": "0.95 eV"}}}, "known_limit": "Our DFT code often warns that a k-mesh, which is shifted off Γ, lacks the crystal's symmetry. For 107 bulk crystals with that warning, the HSE06 gaps were within 0.1 eV of VASP's. Its effect on the slabs is untested.", "warnings": ["Nothing tests how far the two crystals would react in time, or whether this interface could be grown. Other faces, endings or oxygen contents can give very different values."], "caution": "Some of these results are doubtful; see the notes after them.", "substrate": {"formula": "ScPdSb", "space_group": "F-43m", "lattice_lengths_A": [6.328, 6.328, 6.328], "face": "(110)", "cells_in_the_ending": 1, "outer_planes_before_relaxing": "ScPdSb, ScPdSb at 2.2 Å", "on_the_relaxed_bare_face": "each element's outermost atom lies at a depth of 0.0 Å for Sb, 0.3 Å for Sc and 0.3 Å for Pd", "hse06_gap_eV": 0.4, "r2scan_rvv10_gap_without_spin_orbit_coupling_eV": 0.33, "spin_orbit_coupling_included": true, "bare_ionisation_energy_eV": 3.98, "bare_electron_affinity_eV": 3.58}, "film": {"formula": "PtP2", "space_group": "Pa-3", "lattice_lengths_A": [5.713, 5.713, 5.713], "face": "(110)", "cells_in_the_ending": 1, "outer_planes_before_relaxing": "P, Pt₂P₂ at 0.9 Å, P₂ at 1.9 Å, Pt₂P₂ at 2.9 Å (the cut goes through a plane of P₂, and leaves it partly filled, with P)", "on_the_relaxed_bare_face": "each element's outermost atom lies at a depth of 0.0 Å for P and 1.1 Å for Pt", "note": "The lattice lengths are the unstrained crystal's, and the bare levels the strained film's.", "hse06_gap_eV": 1.76, "r2scan_rvv10_gap_without_spin_orbit_coupling_eV": 1.41, "spin_orbit_coupling_included": true, "bare_ionisation_energy_eV": 5.81, "bare_electron_affinity_eV": 4.06}, "fit": "2 cells of PtP₂(110) on 3 of ScPdSb(110), with [1-10] along [1-1-2], in 84.9 Å² and 222 atoms; the film is strained by −4.1% and −4.1% in the plane and +2.9% along its normal", "values": {"valence_offset_eV": -0.84, "conduction_offset_eV": 0.52, "work_of_separation_J_per_m2": 2.03, "shortest_distance_across_A": 2.27, "interface_dipole_eV": 0.99, "alignment": "straddling (type I), with the lower conduction edge in ScPdSb and the higher valence edge in ScPdSb"}, "standard_errors": {}, "definitions": {"valence_offset_eV": "The film's valence edge less the substrate's.", "conduction_offset_eV": "The film's conduction edge less the substrate's.", "work_of_separation_J_per_m2": "The energy to part the interface into two relaxed slabs, with the film still strained.", "shortest_distance_across_A": "The shortest distance between an atom of the substrate and one of the film.", "interface_dipole_eV": "How far joining raises the film's levels against the substrate's, from where a common vacuum level puts them."}, "search": ["the learned potential PET-MAD, with D3's dispersion, relaxed 32 placings, and has a work of separation of 2.34 J/m² for this one", "ScPdSb ends, before relaxing and in one cell of its face, in ScPdSb, ScPdSb at 2.2 Å", "PtP₂ ends, before relaxing and in one cell of its face, in P, Pt₂P₂ at 0.9 Å, P₂ at 1.9 Å, Pt₂P₂ at 2.9 Å (the cut goes through a plane of P₂, and leaves it partly filled, with P)"], "other_endings": [], "bonding": "shortest distance across 2.27 Å (P–Pd, the film's atom first); contacts within 1.17 times their covalent radii and 0.7 Å of both atoms' shortest: P–Pd 4.7 per nm² at 2.27–2.54 Å, P–Sc 7.1 per nm² at 2.52–3.07 Å, Pt–Pd 2.4 per nm² at 2.76–2.80 Å, Pt–Sb 3.5 per nm² at 2.78–3.13 Å, Pt–Sc 4.7 per nm² at 2.81–2.95 Å", "structure": {"cell_A": [[4.475, 6.328, 0.0], [-8.949, 6.328, 0.0], [0.0, 0.0, 57.6]], "symbols": "Sc Pd Sb Sc Pd Sb Sc Pd Sb Sc Pd Sb Sc Pd Sb Sc Pd Sb Sc Pd Sb Sc Pd Sb Sc Pd Sb Sc Pd Sb Sc Pd Sb Sc Pd Sb Sc Pd Sb Sc Pd Sb Sc Pd Sb Sc Pd Sb Sc Pd Sb Sc Pd Sb Sc Pd Sb Sc Pd Sb Sc Pd Sb Sc Pd Sb Sc Pd Sb Sc Pd Sb Sc Pd Sb Sc Pd Sb Sc Pd Sb Sc Pd Sb Sc Pd Sb Sc Pd Sb P Pt Pt P P P P Pt Pt P P P P Pt Pt P P P P Pt Pt P P P P Pt Pt P P P P Pt Pt P P P P Pt Pt P P P P Pt Pt P P P P Pt Pt P P P P Pt Pt P P P P Pt Pt P P P P Pt Pt P P P P Pt Pt P P P P Pt Pt P P P P Pt Pt P P P P Pt Pt P P P P Pt Pt P P P P Pt Pt P P P P Pt Pt P P P P Pt Pt P P P P Pt Pt P P P P Pt Pt P P P", "substrate_atoms": 90, "positions_from_the_learned_potential_A": [[-2.23, 9.43, 6.96], [-4.47, 7.83, 6.94], [-2.23, 6.23, 6.68], [-4.47, 6.32, 9.04], [-2.24, 11.07, 9.1], [-4.47, 9.5, 9.06], [-2.24, 9.49, 11.3], [-4.47, 7.91, 11.3], [-2.24, 6.33, 11.3], [-4.47, 6.33, 13.54], [-2.24, 11.07, 13.54], [-4.47, 9.49, 13.54], [-2.24, 9.49, 15.78], [-4.47, 7.91, 15.78], [-2.24, 6.33, 15.78], [-4.47, 6.33, 18.02], [-6.71, 4.75, 18.02], [-4.47, 9.49, 18.02], [-2.24, 9.49, 20.25], [-4.47, 7.91, 20.25], [-2.24, 6.33, 20.25], [-4.48, 6.35, 22.51], [-2.24, 11.07, 22.48], [-4.49, 9.49, 22.5], [-2.23, 9.41, 24.63], [-4.5, 7.96, 24.8], [-2.27, 6.35, 24.73], [-4.59, 6.38, 27.03], [-2.14, 10.87, 26.8], [-4.75, 9.68, 27.05], [-6.71, 9.43, 6.96], [0.01, 1.5, 6.94], [-6.7, 6.23, 6.68], [-4.47, 12.65, 9.04], [2.24, 4.74, 9.1], [0.0, 3.17, 9.06], [2.24, 3.16, 11.3], [-0.0, 1.58, 11.3], [-6.71, 6.33, 11.3], [-8.95, 6.33, 13.54], [2.24, 4.75, 13.54], [0.0, 3.16, 13.54], [2.24, 3.16, 15.78], [0.0, 1.58, 15.78], [-6.71, 6.33, 15.78], [0.0, 0.0, 18.02], [2.24, 4.75, 18.02], [0.0, 3.16, 18.02], [-6.71, 9.49, 20.25], [0.0, 1.58, 20.25], [-6.71, 6.33, 20.25], [-4.47, 12.64, 22.48], [2.23, 4.75, 22.47], [0.01, 3.16, 22.47], [2.23, 3.22, 24.7], [0.04, 1.55, 24.69], [-6.69, 6.31, 24.74], [-8.39, 6.76, 27.28], [2.09, 4.97, 27.01], [-0.06, 3.3, 26.74], [-2.23, 3.11, 6.96], [0.01, 7.83, 6.94], [2.25, 6.23, 6.68], [0.0, 6.32, 9.04], [-2.24, 4.74, 9.1], [-4.47, 3.17, 9.06], [-2.24, 3.16, 11.3], [0.0, 7.91, 11.3], [2.24, 6.33, 11.3], [0.0, 6.33, 13.54], [-2.24, 4.75, 13.54], [-4.47, 3.16, 13.54], [-2.24, 3.16, 15.78], [0.0, 7.91, 15.78], [2.24, 6.33, 15.78], [-0.0, 6.33, 18.02], [-2.24, 4.75, 18.02], [-4.47, 3.16, 18.02], [-2.24, 3.16, 20.25], [0.0, 7.91, 20.25], [2.24, 6.33, 20.25], [-0.0, 6.31, 22.47], [-2.25, 4.76, 22.47], [-0.0, 9.48, 22.47], [-2.22, 3.12, 24.58], [-0.01, 7.86, 24.7], [2.25, 6.33, 24.69], [-0.08, 6.45, 27.16], [-2.25, 4.78, 26.84], [-4.25, 3.07, 26.87], [-2.34, 6.86, 50.92], [-3.34, 11.14, 49.85], [-5.5, 8.33, 49.87], [-5.58, 4.3, 50.14], [-1.14, 8.44, 49.87], [-3.77, 6.93, 49.2], [-2.65, 3.71, 49.01], [-2.2, 8.08, 47.78], [-4.42, 4.9, 48.03], [-0.95, 6.15, 47.81], [-3.43, 10.03, 47.87], [-6.17, 6.17, 47.12], [-0.56, 9.36, 46.74], [-5.55, 8.07, 45.82], [-3.29, 11.27, 45.84], [-3.29, 7.54, 45.79], [-3.37, 5.41, 45.86], [-1.55, 10.01, 44.94], [-0.43, 6.85, 44.66], [-4.42, 4.93, 43.76], [-2.18, 8.09, 43.76], [-3.17, 2.95, 43.76], [-5.67, 6.9, 43.76], [-3.94, 9.33, 42.86], [-2.82, 6.17, 42.58], [-3.3, 11.25, 41.68], [-5.54, 8.09, 41.68], [-5.5, 4.4, 41.68], [-1.11, 8.61, 41.68], [-3.79, 6.85, 40.78], [-2.67, 3.68, 40.5], [-2.18, 8.09, 39.6], [-4.42, 4.93, 39.6], [-0.94, 6.11, 39.6], [-3.43, 10.06, 39.6], [-6.17, 6.17, 38.7], [-0.58, 9.33, 38.42], [-5.54, 8.09, 37.52], [-3.3, 11.25, 37.52], [-3.26, 7.57, 37.52], [-3.34, 5.44, 37.52], [-1.55, 10.01, 36.62], [-0.43, 6.85, 36.34], [-4.42, 4.93, 35.44], [-2.18, 8.09, 35.44], [-3.17, 2.95, 35.44], [-5.67, 6.9, 35.44], [-3.94, 9.33, 34.54], [-2.82, 6.17, 34.26], [-3.3, 11.26, 33.37], [-5.56, 8.08, 33.36], [-5.5, 4.42, 33.37], [-1.09, 8.61, 33.41], [-3.82, 6.83, 32.49], [-2.67, 3.7, 32.19], [-2.19, 8.08, 31.41], [-4.43, 4.93, 31.27], [-0.9, 6.13, 31.3], [-3.47, 10.05, 31.36], [-6.19, 6.13, 30.32], [-0.59, 9.29, 30.2], [-5.53, 8.03, 29.14], [-3.33, 11.16, 29.26], [-3.28, 7.68, 29.35], [-3.2, 5.54, 29.09], [-2.0, 9.41, 28.58], [2.13, 3.7, 50.92], [1.14, 7.97, 49.85], [-1.03, 5.16, 49.87], [-1.1, 1.13, 50.14], [3.34, 5.28, 49.87], [0.7, 3.76, 49.2], [-7.12, 6.87, 49.01], [2.27, 4.92, 47.78], [0.06, 1.74, 48.03], [-5.42, 9.31, 47.81], [1.05, 6.87, 47.87], [-1.7, 3.01, 47.12], [3.91, 6.2, 46.74], [-1.08, 4.9, 45.82], [1.18, 8.1, 45.84], [1.18, 4.38, 45.79], [1.11, 2.25, 45.86], [2.93, 6.85, 44.94], [-4.9, 10.01, 44.66], [0.05, 1.76, 43.76], [2.29, 4.93, 43.76], [-7.65, 6.11, 43.76], [-1.19, 3.74, 43.76], [0.54, 6.17, 42.86], [1.66, 3.0, 42.58], [1.18, 8.09, 41.68], [-1.07, 4.93, 41.68], [-1.02, 1.24, 41.68], [3.37, 5.44, 41.68], [0.69, 3.69, 40.78], [-7.14, 6.85, 40.5], [2.29, 4.93, 39.6], [0.05, 1.76, 39.6], [-5.41, 9.28, 39.6], [1.04, 6.9, 39.6], [-1.7, 3.0, 38.7], [3.89, 6.17, 38.42], [-1.06, 4.92, 37.52], [1.17, 8.09, 37.52], [1.22, 4.4, 37.52], [1.13, 2.28, 37.52], [2.93, 6.85, 36.62], [-4.9, 10.01, 36.34], [0.05, 1.76, 35.44], [2.29, 4.93, 35.44], [-7.65, 6.11, 35.44], [-1.19, 3.74, 35.44], [0.54, 6.17, 34.54], [1.66, 3.0, 34.26], [1.18, 8.1, 33.37], [-1.06, 4.93, 33.37], [-1.02, 1.25, 33.36], [3.37, 5.45, 33.36], [0.7, 3.69, 32.45], [-7.15, 6.85, 32.15], [2.31, 4.94, 31.28], [0.05, 1.76, 31.26], [-5.45, 9.27, 31.27], [1.08, 6.93, 31.28], [-1.71, 2.99, 30.39], [3.86, 6.19, 29.98], [-1.02, 4.95, 29.32], [1.09, 8.13, 29.23], [1.25, 4.45, 29.2], [1.16, 2.28, 29.17], [2.73, 6.91, 28.19]], "relaxed_positions_A": [[-2.23, 9.43, 6.96], [-4.47, 7.83, 6.94], [-2.23, 6.23, 6.68], [-4.47, 6.32, 9.04], [-2.24, 11.07, 9.1], [-4.47, 9.5, 9.06], [-2.24, 9.49, 11.3], [-4.47, 7.91, 11.3], [-2.24, 6.33, 11.3], [-4.47, 6.33, 13.54], [-2.24, 11.07, 13.54], [-4.47, 9.49, 13.54], [-2.24, 9.49, 15.78], [-4.47, 7.91, 15.78], [-2.24, 6.33, 15.78], [-4.47, 6.33, 18.02], [-6.71, 4.75, 18.02], [-4.47, 9.49, 18.02], [-2.24, 9.49, 20.25], [-4.47, 7.91, 20.25], [-2.24, 6.33, 20.25], [-4.47, 6.34, 22.51], [-2.23, 11.06, 22.49], [-4.48, 9.48, 22.49], [-2.24, 9.39, 24.66], [-4.5, 7.9, 24.75], [-2.25, 6.33, 24.73], [-4.63, 6.39, 27.08], [-2.13, 10.82, 26.85], [-4.73, 9.61, 27.0], [-6.71, 9.43, 6.96], [0.01, 1.5, 6.94], [-6.7, 6.23, 6.68], [-4.47, 12.65, 9.04], [2.24, 4.74, 9.1], [0.0, 3.17, 9.06], [2.24, 3.16, 11.3], [0.0, 1.58, 11.3], [-6.71, 6.33, 11.3], [-8.95, 6.33, 13.54], [2.24, 4.75, 13.54], [0.0, 3.16, 13.54], [2.24, 3.16, 15.78], [0.0, 1.58, 15.78], [-6.71, 6.33, 15.78], [0.0, 0.0, 18.02], [2.24, 4.75, 18.02], [0.0, 3.16, 18.02], [-6.71, 9.49, 20.25], [0.0, 1.58, 20.25], [-6.71, 6.33, 20.25], [-4.47, 12.64, 22.48], [2.24, 4.75, 22.47], [0.01, 3.17, 22.46], [2.24, 3.22, 24.73], [0.05, 1.56, 24.64], [-6.71, 6.27, 24.76], [-8.29, 6.87, 27.36], [2.11, 4.96, 27.05], [-0.05, 3.32, 26.7], [-2.23, 3.11, 6.96], [0.01, 7.83, 6.94], [2.25, 6.23, 6.68], [0.0, 6.32, 9.04], [-2.24, 4.74, 9.1], [-4.47, 3.17, 9.06], [-2.24, 3.16, 11.3], [0.0, 7.91, 11.3], [2.24, 6.33, 11.3], [0.0, 6.33, 13.54], [-2.24, 4.75, 13.54], [-4.47, 3.16, 13.54], [-2.24, 3.16, 15.78], [0.0, 7.91, 15.78], [2.24, 6.33, 15.78], [0.0, 6.33, 18.02], [-2.24, 4.75, 18.02], [-4.47, 3.16, 18.02], [-2.24, 3.16, 20.25], [0.0, 7.91, 20.25], [2.24, 6.33, 20.25], [0.0, 6.31, 22.48], [-2.24, 4.76, 22.46], [0.0, 9.49, 22.47], [-2.22, 3.14, 24.61], [0.01, 7.87, 24.68], [2.27, 6.34, 24.71], [-0.04, 6.42, 27.11], [-2.24, 4.81, 26.88], [-4.23, 3.05, 26.89], [-2.36, 6.87, 51.0], [-3.35, 11.14, 49.93], [-5.52, 8.33, 49.94], [-5.59, 4.3, 50.22], [-1.16, 8.45, 49.95], [-3.79, 6.93, 49.27], [-2.66, 3.72, 49.08], [-2.22, 8.09, 47.85], [-4.44, 4.91, 48.1], [-0.97, 6.15, 47.88], [-3.45, 10.04, 47.95], [-6.19, 6.18, 47.2], [-0.58, 9.37, 46.82], [-5.57, 8.07, 45.9], [-3.31, 11.28, 45.92], [-3.31, 7.55, 45.87], [-3.38, 5.42, 45.94], [-1.57, 10.02, 45.01], [-0.45, 6.86, 44.73], [-4.44, 4.93, 43.83], [-2.2, 8.1, 43.84], [-3.19, 2.95, 43.83], [-5.69, 6.91, 43.84], [-3.95, 9.34, 42.93], [-2.83, 6.17, 42.65], [-3.32, 11.26, 41.75], [-5.56, 8.1, 41.75], [-5.51, 4.41, 41.76], [-1.12, 8.61, 41.75], [-3.8, 6.86, 40.86], [-2.68, 3.69, 40.57], [-2.2, 8.1, 39.67], [-4.44, 4.93, 39.68], [-0.95, 6.12, 39.67], [-3.45, 10.07, 39.68], [-6.19, 6.17, 38.78], [-0.6, 9.34, 38.5], [-5.55, 8.1, 37.59], [-3.32, 11.26, 37.6], [-3.28, 7.57, 37.6], [-3.36, 5.45, 37.59], [-1.57, 10.02, 36.7], [-0.45, 6.86, 36.42], [-4.44, 4.93, 35.52], [-2.2, 8.1, 35.52], [-3.19, 2.95, 35.51], [-5.69, 6.91, 35.52], [-3.95, 9.34, 34.62], [-2.83, 6.17, 34.34], [-3.31, 11.27, 33.44], [-5.57, 8.09, 33.43], [-5.51, 4.43, 33.44], [-1.1, 8.62, 33.48], [-3.84, 6.83, 32.56], [-2.68, 3.69, 32.23], [-2.22, 8.08, 31.49], [-4.45, 4.94, 31.31], [-0.92, 6.14, 31.39], [-3.49, 10.06, 31.43], [-6.18, 6.15, 30.34], [-0.61, 9.28, 30.25], [-5.52, 8.04, 29.17], [-3.34, 11.2, 29.31], [-3.27, 7.69, 29.43], [-3.18, 5.57, 29.11], [-2.04, 9.43, 28.65], [2.11, 3.7, 51.0], [1.12, 7.98, 49.93], [-1.04, 5.17, 49.94], [-1.12, 1.14, 50.22], [3.32, 5.29, 49.95], [0.69, 3.77, 49.27], [-7.14, 6.88, 49.08], [2.25, 4.92, 47.85], [0.04, 1.75, 48.1], [-5.44, 9.32, 47.88], [1.03, 6.87, 47.95], [-1.72, 3.01, 47.2], [3.89, 6.2, 46.82], [-1.1, 4.91, 45.9], [1.16, 8.11, 45.92], [1.16, 4.38, 45.87], [1.09, 2.26, 45.94], [2.91, 6.86, 45.01], [-4.92, 10.02, 44.73], [0.04, 1.77, 43.83], [2.27, 4.93, 43.84], [-7.67, 6.12, 43.83], [-1.21, 3.74, 43.84], [0.52, 6.17, 42.93], [1.64, 3.01, 42.65], [1.16, 8.1, 41.75], [-1.08, 4.93, 41.75], [-1.04, 1.25, 41.76], [3.35, 5.45, 41.75], [0.67, 3.69, 40.86], [-7.16, 6.86, 40.57], [2.27, 4.93, 39.67], [0.04, 1.77, 39.68], [-5.43, 9.28, 39.67], [1.03, 6.91, 39.68], [-1.72, 3.01, 38.78], [3.88, 6.17, 38.5], [-1.08, 4.93, 37.59], [1.15, 8.1, 37.6], [1.2, 4.41, 37.6], [1.11, 2.29, 37.59], [2.91, 6.86, 36.7], [-4.92, 10.02, 36.42], [0.04, 1.77, 35.52], [2.27, 4.93, 35.52], [-7.67, 6.12, 35.51], [-1.21, 3.74, 35.52], [0.52, 6.17, 34.62], [1.64, 3.01, 34.34], [1.16, 8.11, 33.44], [-1.08, 4.93, 33.44], [-1.03, 1.26, 33.43], [3.36, 5.46, 33.43], [0.69, 3.7, 32.53], [-7.16, 6.85, 32.19], [2.3, 4.96, 31.35], [0.04, 1.79, 31.33], [-5.46, 9.28, 31.32], [1.06, 6.93, 31.35], [-1.71, 3.02, 30.39], [3.85, 6.2, 30.04], [-0.98, 5.02, 29.37], [1.06, 8.11, 29.28], [1.27, 4.46, 29.25], [1.17, 2.28, 29.25], [2.77, 6.91, 28.25]], "largest_force_eV_per_A": 0.055}, "notes_on_the_results": {"warnings": ["Alone, the slab of PtP₂ has states deep in its gap, as a face that isn't fully reconstructed does. Its bare levels, the dipole and the work may therefore be far from a real surface's, and so may the line-up where the crystals hardly bond.", "The joined cell has next to no gap in r²SCAN, so the offsets depend on how the states there are filled."]}, "run_times": ["structure search with the learned potential PET-MAD and D3 (222 atoms): 480 s on 16 vCPUs (AMD EPYC).", "r²SCAN+rVV10 potentials and edges of a bulk crystal in our DFT code, 2 runs (3 to 12 atoms): 4 to 10 s each on 16 vCPUs (AMD EPYC, Intel Xeon).", "HSE06 band edges of a bulk crystal in our DFT code, 2 runs (3 to 12 atoms): 7 to 9 s each on 16 vCPUs (AMD EPYC).", "r²SCAN+rVV10 relaxation of a slab in our DFT code, 3 runs (90 to 222 atoms): 112 to 1,095 s each on 16 vCPUs (AMD EPYC, Intel Xeon).", "r²SCAN+rVV10 single point of a slab in our DFT code, 3 runs (90 to 222 atoms): 103 to 578 s each on 16 vCPUs (AMD EPYC, Intel Xeon)."]}